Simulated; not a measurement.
{"formula": "CsLi2TaSe4", "space_group": "Ama2", "property": "orbital make-up of the electronic states", "method": {"name": "r²SCAN+rVV10, with Löwdin's projections of the states", "program": "our DFT code", "known_error": "In our tests on 61 crystals, our DFT code and VASP agreed within 0.05 eV on a centre and 1 point on a share nine times in ten, but another choice of orbitals often changes a share by 10 to 60% of itself, and typically moves a centre by 0.1 eV, or by 0.3 for an early metal's d and 0.7 for a metal's p."}, "notes": ["Our DFT code projects the states on free atoms' orbitals, made orthogonal by Löwdin's method, and our own script averages over energy, so counts and shares are approximate.", "A shell's centre is the mean energy of the middle 80% of its filled states, over all its element's atoms, and its marks are the means around their 10% and 90% points. Its count includes its share of the bonds, so a formally empty shell has one too.", "Energies are from the valence-band top, and states are counted down to −17 eV. A shell may have gaps between its marks, so its centre is a mean and needn't be a level. Weight in a distant band can pull a mark far out, and the centre too.", "The shares of the highest filled and the lowest empty state are means over any states that are degenerate with them. Those within 0.3 eV can differ, since a flatter band nearby can outweigh that state.", "The rest of the states lies in shells that aren't named, such as most elements' outer s, or in no orbital, as between the atoms. Most metals' empty p shells aren't projected on, so their neighbours' counts and shares take in part of that weight.", "The empty d shell of Cs isn't projected on, so the other atoms' shares take in part of that weight.", "These states are calculated without spin–orbit coupling, which would split Cs 5p, Se 4p and Ta 5d.", "The remaining notes are on the crystal's structure and ground state.", "The gap in r²SCAN+rVV10 is typically 20 to 30% too narrow, by our tests."], "values": {"filled_shells": {"Cs 5p": {"electrons_per_atom": 6.0, "centre_eV": -7.72, "lower_mark_eV": -7.8, "upper_mark_eV": -7.7}, "Ta 5d": {"electrons_per_atom": 3.8, "centre_eV": null, "lower_mark_eV": null, "upper_mark_eV": -1.8}, "Se 4p": {"electrons_per_atom": 4.8, "centre_eV": -1.71, "lower_mark_eV": -2.9, "upper_mark_eV": -0.5}}, "shares_within_0.3_eV_of_the_valence_band_top_percent": {"Se 4p": 97, "Ta 5d": 1, "the rest": 2}, "shares_within_0.3_eV_of_the_conduction_band_bottom_percent": {"Ta 5d": 62, "Se 4p": 26, "the rest": 12}, "shares_of_the_highest_filled_state_percent": {"Se 4p": 98, "the rest": 1}, "shares_of_the_lowest_empty_state_percent": {"Ta 5d": 66, "Se 4p": 22, "the rest": 12}}, "structure": {"cell": {"a": 7.947, "b": 19.918, "c": 6.15}, "sites": [["Cs", "4b", 0.25, 0.1819, 0], ["Li", "4a", 0, 0, 0.3112], ["Li", "4b", 0.25, 0.3943, 0.2543], ["Ta", "4b", 0.25, 0.3829, 0.755], ["Se", "4b", 0.25, 0.2915, 0.5071], ["Se", "4b", 0.25, 0.4858, 0.5482], ["Se", "8c", 0.0057, 0.3823, 0.9841]], "relaxed_in": "r²SCAN+rVV10", "starting_structure": "a guess, made by putting other elements into another crystal's structure, and relaxing or resizing it with learned potentials"}, "ground_state": {"method": "r²SCAN+rVV10", "program": "our DFT code", "energy_above_hull_meV_per_atom": 10, "magnetic_order": "none"}, "notes_on_the_results": {"notes": ["Part of Ta 5d lies far down, among the s bands, which pull its lower mark down to −7.2 eV, and can pull its centre too, which comes out at −2.32 eV, so neither is given as a value.", "The highest energy at which Cs 5p holds most of the states is −7.64 eV, and the next band begins 4.25 eV above that."]}, "run_times": {"this_property": ["Our DFT code, r²SCAN+rVV10 single point with density of states (16 atoms, 100 k-points, 700-point k-mesh for the density of states): 2.8 min on 16 vCPUs (Intel Xeon)."]}}